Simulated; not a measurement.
{"formula": "Sr3AgPtO6", "space_group": "R-3c", "property": "band gap", "method": {"name": "HSE06, without phonons or spin–orbit coupling", "program": "dft", "known_error": "We have no test on such magnets, and in our tests on 44 magnetic insulators of 3d metals HSE06 missed the measured gap by 0.7 eV on average."}, "notes": ["Whether the gap is direct is judged in the zone of the magnetic cell, which is twice as large as the crystal's primitive cell and folds its bands.", "HSE06 with spin–orbit coupling isn't set up here for magnets.", "Spin–orbit coupling, which is left out, may change this gap.", "The remaining notes are on the crystal's structure and ground state.", "Without a U, r²SCAN can turn an insulating oxide or halide with moments into a metal.", "r²SCAN can give a metal moments that are too large, or that the real one lacks, and can choose the wrong order."], "caution": "Some of these results are doubtful; see the notes after them.", "values": {"band_gap_eV": 0.32, "gap_type": "indirect, but nearly direct", "least_direct_gap_eV": 0.33, "band_gap_with_spin_orbit_eV": null, "sizes_of_the_largest_moments_within_atomic_spheres_μB": {"Pt": 0.2, "Ag": 0.18, "O": 0.11}}, "structure": {"cell": {"a": 9.561, "c": 11.875}, "sites": [["Ag", "6a", 0, 0, 0.25], ["Sr", "18e", 0.3589, 0, 0.25], ["Pt", "6b", 0, 0, 0], ["O", "36f", 0.0213, 0.1794, 0.3998]], "relaxed_in": "r²SCAN", "starting_structure": "a guess, made by putting other elements into another crystal's structure, and relaxing or resizing it with learned potentials"}, "ground_state": {"method": "r²SCAN", "program": "dft", "energy_above_hull_meV_per_atom": 0, "band_gap_eV": 0.0, "band_gap_with_spin_orbit_eV": 0.0, "magnetic_order": "antiferromagnetic", "kind_of_order_is_decided_in_this_method": false}, "notes_on_the_results": {"notes": ["HSE06 can hold up moments and open a false gap in a compound of a 4d or 5d metal that is really a metal, as many ruthenates and molybdates are.", "The remaining notes are on the crystal's structure and ground state.", "The magnetic order is undecided, since the lowest states are too close to rank with confidence.", "The ground state's Fermi level lies about 0.3 eV below a gap of about 2.5 eV, with 4 holes between them for every 44 atoms.", "Spin–orbit coupling takes the ground state's density of states at the Fermi level from 0.34 to 0.44 per eV per atom.", "The moments vanish in a run with spin–orbit coupling, so the magnetic order that is given may exist only without it."]}, "run_times": {"this_property": ["HSE06 single point with band energies, 4 runs (44 atoms, 24 k-points, spin-polarised): from 2.9 min (bands at 9 k-points) to 3.4 min (bands at 10 k-points) on 32 vCPUs (AMD EPYC), summing to 13 min.", "PBEsol+U single point (44 atoms, 6 k-points, spin-polarised): 29 s on 4 vCPUs (AMD EPYC).", "HSE06 single point (44 atoms, 24 k-points, spin-polarised): 51 min on 32 vCPUs (AMD EPYC).", "Together these used 34 vCPU-hours."]}}